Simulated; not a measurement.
{"series": "Wet etching by H₃O⁺ (hydrolysis), with 6 further water molecules: Si–OSiH₃, with OH or CH₃ on the centre", "what_changes": "the number of CH₃ groups on the centre", "about": "These values are gathered from the members' own records, and the series may have further members that aren't given here. A pair of members is compared in the methods that have both. The methods disagree on it if two put it in opposite orders, each by more than any stated margin, and it's otherwise too close to tell if one is within that margin. Signs are counted likewise. A percentage is null where the mean size is within the margin. Agreement between methods doesn't show that they're right.", "quantities": [{"quantity": "the free-energy barrier at 25 °C, in kJ/mol, as the largest rise from the separate reactants, their complex or an intermediate", "methods_and_checks": ["Each cluster is a free molecule, whose name gives the bond that breaks after a dash, or as atoms 1 and 2 of its SMILES, and one step's rate isn't a film's etch rate. The functionals' values are def2-TZVPD single points by PySCF 2.15.1, in SMD water unless another continuum is named, on B3LYP-D4's structures, which a learned potential proposed, and with B3LYP-D4's vibrations. Any CCSD(T) is Psi4 1.11's DLPNO, with MP2's correction to the basis limit and ωB97M-V's solvation. The separate reactants are the cluster alone, and the etchant with its waters, each at 1 mol/L but for water, which is pure. Every method's barrier is along the path whose top is the lowest found by ωB97M-V, though it may start from a minimum beside that path, and every method's highest free energy is on that same path, which needn't be the lowest by the other methods. These calculations missed their check against measurements. ωB97M-V's barriers are 13 kJ/mol (17%) off on average for molecules in water, and order 49 of 53 clearly different pairs rightly, but its differences are about as far off as the measured ones are large. Against films' etch rates it's 27 kJ/mol (30%) off for Si, Ge and their compounds, and 44 (54%) too low for metals' oxides. It orders only 24 of 35 clear pairs of films rightly, and wrongly makes nitride faster than silica in dilute HF, and Ge slower than Si in H₂O₂.", "H₃O⁺ has to stay beside the bond, and one of its own few waters attacks, so its barrier is probably higher than in a bath. ", "Water's own path also runs in such a bath, so a barrier above water's doesn't mean that this etchant slows the step."], "members": [{"member": "Si(OH)₃–OSiH₃", "note": "Associative.", "PBE0-D3(BJ)": 75.1, "r²SCAN-D4": 67.3, "LC-ωPBE-D3(BJ)": 77.9, "ωB97M-V in C-PCM": 79.4}, {"member": "Si(CH₃)(OH)₂–OSiH₃", "note": "Associative.", "PBE0-D3(BJ)": 81.3, "r²SCAN-D4": 78.3, "LC-ωPBE-D3(BJ)": 84.2, "ωB97M-V in C-PCM": 78.2}]}, {"quantity": "the path's highest free energy above the separate reactants at 25 °C, in kJ/mol", "methods_and_checks": ["Each cluster is a free molecule, whose name gives the bond that breaks after a dash, or as atoms 1 and 2 of its SMILES, and one step's rate isn't a film's etch rate. The functionals' values are def2-TZVPD single points by PySCF 2.15.1, in SMD water unless another continuum is named, on B3LYP-D4's structures, which a learned potential proposed, and with B3LYP-D4's vibrations. Any CCSD(T) is Psi4 1.11's DLPNO, with MP2's correction to the basis limit and ωB97M-V's solvation. The separate reactants are the cluster alone, and the etchant with its waters, each at 1 mol/L but for water, which is pure. Every method's barrier is along the path whose top is the lowest found by ωB97M-V, though it may start from a minimum beside that path, and every method's highest free energy is on that same path, which needn't be the lowest by the other methods. These calculations missed their check against measurements. ωB97M-V's barriers are 13 kJ/mol (17%) off on average for molecules in water, and order 49 of 53 clearly different pairs rightly, but its differences are about as far off as the measured ones are large. Against films' etch rates it's 27 kJ/mol (30%) off for Si, Ge and their compounds, and 44 (54%) too low for metals' oxides. It orders only 24 of 35 clear pairs of films rightly, and wrongly makes nitride faster than silica in dilute HF, and Ge slower than Si in H₂O₂.", "H₃O⁺ has to stay beside the bond, and one of its own few waters attacks, so its barrier is probably higher than in a bath. ", "Water's own path also runs in such a bath, so a barrier above water's doesn't mean that this etchant slows the step."], "members": [{"member": "Si(OH)₃–OSiH₃", "PBE0-D3(BJ)": 75.1, "r²SCAN-D4": 67.3, "LC-ωPBE-D3(BJ)": 77.9, "ωB97M-V in C-PCM": 79.4}, {"member": "Si(CH₃)(OH)₂–OSiH₃", "PBE0-D3(BJ)": 81.3, "r²SCAN-D4": 78.3, "LC-ωPBE-D3(BJ)": 84.2, "ωB97M-V in C-PCM": 78.2}]}]}